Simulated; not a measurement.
{"property": "how strain changes a point defect's energies", "host": "β-Si3N4", "formula": "Si3N4", "defect": "Mg on a site of Si paired with an interstitial H", "symbol": "Mg_Si–H_i", "method": "Plane-wave PAW DFT, in a supercell of 168 sites with one k-point away from Γ, Gaussian smearing of 0.01 eV and no symmetry, at 0 K and without vibrations, dispersion or spin–orbit coupling. Each charge starts from its own lowest site, structure and spin, which a search of many sites, rebonded shapes and random moves had found in r²SCAN and HSE06, without strain and with an older build. HSE06 relaxed the atoms to 0.005 eV/Å without strain, and to 0.01 at each strain of the series. DD-r²SCAN and r²SCAN each moved the atoms again, without strain. Each method has its own lattice and elastic constants, and its cutoff's middle is 510 eV in HSE06, 570 eV in DD-r²SCAN and 570 eV in r²SCAN. DD-r²SCAN is a dielectric-dependent global hybrid on r²SCAN, whose 24.8% of exact exchange is the inverse of r²SCAN's optical permittivity. Each relaxed cell was searched for lower electronic states, with an open shell's net spin held. A strained one starts from the unstrained structure and magnetic order, so another form may come lower under strain. Dipoles come from the stress less the perfect supercell's, averaged over the defect's own symmetry. Charged formation energies have Kumagai and Oba's correction, with r²SCAN's static permittivity and its slope in the strain. Their dipoles take the band edge's own slope, in place of the program's estimated offset.", "known_error": "Against measurements, and as a share of their mean size, HSE06 missed the volumes of 12 dopants in Si, Ge, GaAs and diamond by 20% on average, the pressure shifts of 16 levels in Si, Ge, GaAs and InP by 19%, and the traceless dipoles of 6 defects in Si and diamond by 26%, with every clear sign right. Most of those levels' shifts are largely the band's own. No other host was checked, and so no oxide or nitride.", "definitions": "Strain and stress are positive in tension. The conventional cell's a lies along x and its b in the plane of x and y, and tensors are listed as xx, yy, zz, yz, xz and xy. The elastic dipole is minus the formation energy's slope in the strain, with the atoms' chemical potentials fixed. The relaxation volume is that energy's slope in the pressure, where 1 Å³ is 6.24 meV/GPa. It's the crystal's change of volume at a fixed number of sites. An atom's listed neighbours are only its nearest, and may leave out bonds that are over about a tenth longer. A charged defect's values depend on where its electrons go, and have the Fermi level tied to the valence band's top unless they name the conduction band. Where a strain splits either edge, dipoles and slopes take its mean, while the series takes the highest valence state and the lowest conduction one. Under biaxial strain the crystal is a film on the named plane with a free face, and under uniaxial stress a bar along the named direction with free sides, both by linear elasticity. Slopes are for the printed orientation under each equivalent plane or direction. The series takes at each sign the one that lowers the energy most, as if the defect could turn. Each charge is oriented and turned by itself, so the difference of two charges' printed slopes needn't be a level's. The values hold only for the printed form and its copies under the host's symmetry. Any form on an unlike site or along an unlike bond wasn't strained, though it can lie close in energy and have slopes of the other sign.", "notes": ["At the charge -3: In the search this pair lay above its separated parts at every Fermi level, so it isn't bound, and would last only while they can't move.", "All the methods share a supercell and k-point that needn't have the host's symmetry. Where an unpaired electron has nearly equal orbitals to choose from, that can pick one or turn the dipole."], "host_crystal": {"space_group": "P6_3/m", "a_b_c_Å": {"HSE06": [7.598, 7.598, 2.903], "DD-r²SCAN": [7.566, 7.566, 2.892], "r²SCAN": [7.605, 7.605, 2.906]}, "volume_per_atom_Å3": {"HSE06": 10.36, "DD-r²SCAN": 10.24, "r²SCAN": 10.4}, "bulk_modulus_GPa": {"HSE06": 257, "DD-r²SCAN": 269, "r²SCAN": 254}, "elastic_constants_in_HSE06_GPa": {"C11": 439, "C12": 199, "C13": 116, "C33": 571, "C44": 109, "C66": 120}, "band_gap_eV": {"HSE06": 5.78, "DD-r²SCAN": 7.01, "r²SCAN": 4.99}, "gap_under_pressure_meV_per_GPa": {"HSE06": 13.8, "DD-r²SCAN": 14.1, "r²SCAN": 14.4}, "dipole_to_add_per_unit_charge_for_the_conduction_band_in_HSE06_eV": [-4.3, -4.3, 21.1, 0.0, 0.0, 0.0]}, "states": [{"charge": 0, "net_spin_μB": 1, "structure_in_HSE06": {"point_group_within_0.04_Å": "m", "in_words": "One Mg has 4 N at 1.91 to 2.07 Å and 1 H at 2.12 Å, and lies 0.22 Å from a site of Si, which in the perfect crystal has 4 neighbours at a mean 1.73 Å. One H lies between the sites, with 1 N at 1.03 Å. The largest moments, in μB, are 0.61 on N.", "nearest_atoms_Å": ["Mg 1.06 0.04 0.00", "H -1.06 -0.04 0.00", "N -0.72 -1.01 0.00", "N 0.82 1.00 -1.64", "N 0.82 1.00 1.64", "N 2.47 -1.30 0.00"]}, "Bader_charges_and_volumes_in_HSE06": "Mg +1.70 e and 4.6 Å³; H +0.38 e and 3.9 Å³; the perfect host's N -2.39 e and 15.7 Å³; the perfect host's Si +3.19 e and 3.2 Å³", "elastic_dipole_eV": {"HSE06": [16.5, 20.0, 15.4, 0.0, 0.0, -4.8], "DD-r²SCAN": [16.7, 20.5, 16.2, 0.0, 0.0, -5.0], "r²SCAN": [16.2, 19.7, 15.0, 0.0, 0.0, -4.8]}, "relaxation_volume_Å3": {"HSE06": 10.8, "DD-r²SCAN": 10.7, "r²SCAN": 10.8}, "slopes_of_the_formation_energy": {"meV_per_%_of_biaxial_strain": {"(0 0 1)": {"HSE06": -301, "DD-r²SCAN": -307, "r²SCAN": -300}}, "meV_per_%_of_strain_under_uniaxial_stress": {"[1 0 0]": {"HSE06": -62, "DD-r²SCAN": -61, "r²SCAN": -62}, "[1 1 0]": {"HSE06": -40, "DD-r²SCAN": -41, "r²SCAN": -40}, "[0 1 0]": {"HSE06": -159, "DD-r²SCAN": -163, "r²SCAN": -158}}}}, {"charge": -1, "net_spin_μB": 0, "structure_in_HSE06": {"point_group_within_0.1_Å": "1", "in_words": "One Mg has 4 N at 1.91 to 2.04 Å and 1 H at 2.19 Å, and lies on a site of Si, which in the perfect crystal has 4 neighbours at a mean 1.73 Å. One H lies between the sites, with 1 N at 1.04 Å.", "nearest_atoms_Å": ["Mg -0.71 0.58 0.59", "H 0.71 -0.58 -0.59", "N 0.86 -0.70 0.43", "N -0.62 1.55 2.23", "N -2.17 -0.67 0.56", "N -0.62 1.52 -1.09"]}, "Bader_charges_and_volumes_in_HSE06": "Mg +1.70 e and 4.7 Å³; H +0.43 e and 1.7 Å³", "elastic_dipole_eV": {"HSE06": [12.4, 19.0, 21.1, -0.2, -0.6, -0.8], "DD-r²SCAN": [12.6, 19.6, 21.7, -0.2, -0.6, -0.7], "r²SCAN": [12.3, 19.0, 20.8, -0.2, -0.5, -0.8]}, "relaxation_volume_Å3": {"HSE06": 10.9, "DD-r²SCAN": 10.6, "r²SCAN": 10.9}, "relaxation_volume_with_the_Fermi_level_at_the_conduction_band_Å3": {"HSE06": 8.6, "DD-r²SCAN": 8.4, "r²SCAN": 8.6}, "slopes_of_the_formation_energy": {"meV_per_%_of_biaxial_strain": {"(0 0 1)": {"HSE06": -228, "DD-r²SCAN": -235, "r²SCAN": -230}}, "meV_per_%_of_strain_under_uniaxial_stress": {"[1 0 0]": {"HSE06": -18, "DD-r²SCAN": -18, "r²SCAN": -19}, "[1 1 0]": {"HSE06": -80, "DD-r²SCAN": -84, "r²SCAN": -81}, "[0 1 0]": {"HSE06": -99, "DD-r²SCAN": -101, "r²SCAN": -99}}}}, {"charge": -3, "net_spin_μB": 0, "structure_in_HSE06": {"point_group_within_0.1_Å": "1", "in_words": "One Mg has 4 N at 1.95 Å, and lies on a site of Si, which in the perfect crystal has 4 neighbours at a mean 1.73 Å. One H lies between the sites, with 2 Si at 1.57 to 1.63 Å.", "nearest_atoms_Å": ["Mg -1.02 -0.06 -0.72", "H 1.01 0.05 0.72", "Si 1.82 -0.40 1.99", "Si 1.86 -0.44 -0.58", "N -1.06 0.98 -2.37", "N 0.47 -1.31 -0.86", "N -2.60 -1.20 -0.72", "N -1.10 0.97 0.94"]}, "Bader_charges_and_volumes_in_HSE06": "Mg +1.70 e and 4.6 Å³; H -0.79 e and 4.7 Å³", "elastic_dipole_eV": {"HSE06": [18.6, 27.7, 23.2, -0.5, -1.3, 1.4], "DD-r²SCAN": [19.1, 28.7, 23.8, -0.5, -1.4, 1.5], "r²SCAN": [18.9, 28.0, 22.9, -0.5, -1.3, 1.4]}, "relaxation_volume_Å3": {"HSE06": 14.4, "DD-r²SCAN": 14.2, "r²SCAN": 14.7}, "relaxation_volume_with_the_Fermi_level_at_the_conduction_band_Å3": {"HSE06": 7.8, "DD-r²SCAN": 7.5, "r²SCAN": 7.8}, "slopes_of_the_formation_energy": {"meV_per_%_of_biaxial_strain": {"(0 0 1)": {"HSE06": -368, "DD-r²SCAN": -382, "r²SCAN": -378}}, "meV_per_%_of_strain_under_uniaxial_stress": {"[1 0 0]": {"HSE06": -41, "DD-r²SCAN": -42, "r²SCAN": -44}, "[1 1 0]": {"HSE06": -155, "DD-r²SCAN": -162, "r²SCAN": -159}, "[0 1 0]": {"HSE06": -122, "DD-r²SCAN": -126, "r²SCAN": -125}}}}], "levels": [{"transition": "(0/-1)", "above_the_valence_band_eV": {"HSE06": 0.7, "DD-r²SCAN": 1.29, "r²SCAN": 0.24}, "growth_of_its_distance_from_the_valence_band_meV_per_GPa": {"HSE06": 0, "DD-r²SCAN": 0, "r²SCAN": 1}, "growth_of_its_distance_from_the_conduction_band_meV_per_GPa": {"HSE06": 14, "DD-r²SCAN": 14, "r²SCAN": 14}}, {"transition": "(-1/-3)", "above_the_valence_band_eV": {"HSE06": 4.68, "DD-r²SCAN": 5.29, "r²SCAN": 4.0}, "growth_of_its_distance_from_the_valence_band_meV_per_GPa": {"HSE06": 11, "DD-r²SCAN": 11, "r²SCAN": 12}, "growth_of_its_distance_from_the_conduction_band_meV_per_GPa": {"HSE06": 3, "DD-r²SCAN": 3, "r²SCAN": 3}}], "agreement_of_the_methods": "Each of the defect's volumes and slopes has 3 methods. Of the 19 that aren't close to zero, they agree on every sign, and their range is a median 3% of the largest size. They agree on the order of the charges' volumes.", "series_in_HSE06": {"hydrostatic_pressure": {"volume_change_%": [-1.5, 0.0, 1.5], "pressure_GPa": [3.96, 0.0, -3.74], "band_gap_eV": [5.837, 5.784, 5.731], "charge_0": {"change_in_formation_energy_meV": [259, 0, -261], "mean_distance_from_Mg_to_its_4_nearest_N_Å": [1.946, 1.958, 1.97], "mean_distance_from_H_to_its_1_nearest_N_Å": [1.026, 1.026, 1.026]}, "charge_-1": {"change_in_formation_energy_meV": [260, 0, -262], "mean_distance_from_Mg_to_its_4_nearest_N_Å": [1.937, 1.95, 1.963], "mean_distance_from_H_to_its_1_nearest_N_Å": [1.039, 1.039, 1.039]}, "charge_-3": {"change_in_formation_energy_meV": [348, 0, -351], "mean_distance_from_Mg_to_its_4_nearest_N_Å": [1.938, 1.951, 1.963], "mean_distance_from_H_to_its_2_nearest_Si_Å": [1.597, 1.6, 1.602]}, "(0/-1)_above_the_valence_band_eV": [0.703, 0.701, 0.701], "(-1/-3)_above_the_valence_band_eV": [4.721, 4.678, 4.633]}, "biaxial_strain_on_(0 0 1)": {"strain_%": [-2.0, -1.0, 0.0, 1.0, 2.0], "stress_GPa": [-12.24, -6.02, 0.0, 5.8, 11.34], "volume_change_per_unit_strain": 1.59, "band_gap_eV": [5.433, 5.61, 5.784, 5.918, 5.763], "rise_of_the_valence_top_beyond_its_mean_slope_meV": [2, 1, 0, 1, 4], "charge_0": {"change_in_formation_energy_meV": [562, 292, 0, -310, -636], "mean_distance_from_Mg_to_its_4_nearest_N_Å": [1.937, 1.947, 1.958, 1.97, 1.982], "mean_distance_from_H_to_its_1_nearest_N_Å": [1.026, 1.026, 1.026, 1.026, 1.027]}, "charge_-1": {"change_in_formation_energy_meV": [415, 218, 0, -238, -495], "mean_distance_from_Mg_to_its_4_nearest_N_Å": [1.927, 1.938, 1.95, 1.962, 1.975], "mean_distance_from_H_to_its_1_nearest_N_Å": [1.036, 1.038, 1.039, 1.04, 1.041]}, "charge_-3": {"change_in_formation_energy_meV": [672, 354, 0, -382, -793], "mean_distance_from_Mg_to_its_4_nearest_N_Å": [1.926, 1.938, 1.951, 1.964, 1.978], "mean_distance_from_H_to_its_2_nearest_Si_Å": [1.634, 1.611, 1.6, 1.592, 1.586]}, "(0/-1)_above_the_valence_band_eV": [0.555, 0.628, 0.701, 0.774, 0.843], "(-1/-3)_above_the_valence_band_eV": [4.806, 4.745, 4.678, 4.606, 4.529]}, "uniaxial_stress_along_[1 0 0]_unless_another_is_named": {"strain_%": [-1.0, 0.0, 1.0], "stress_GPa": [-3.38, 0.0, 3.43], "volume_change_per_unit_strain": 0.46, "band_gap_eV": [5.732, 5.784, 5.831], "charge_0": {"direction": ["[1 1 0]", null, "[0 1 0]"], "change_in_formation_energy_meV": [34, 0, -162], "mean_distance_from_Mg_to_its_4_nearest_N_Å": [1.958, 1.958, 1.966], "mean_distance_from_H_to_its_1_nearest_N_Å": [1.026, 1.026, 1.026]}, "charge_-1": {"direction": ["[1 0 0]", null, "[0 1 0]"], "change_in_formation_energy_meV": [11, 0, -105], "mean_distance_from_Mg_to_its_4_nearest_N_Å": [1.949, 1.95, 1.954], "mean_distance_from_H_to_its_1_nearest_N_Å": [1.039, 1.039, 1.04]}, "charge_-3": {"direction": ["[1 0 0]", null, "[1 1 0]"], "change_in_formation_energy_meV": [31, 0, -166], "mean_distance_from_Mg_to_its_4_nearest_N_Å": [1.949, 1.951, 1.954], "mean_distance_from_H_to_its_2_nearest_Si_Å": [1.606, 1.6, 1.602]}, "(0/-1)_above_the_valence_band_eV": [0.678, 0.701, 0.759], "(-1/-3)_above_the_valence_band_eV": [4.687, 4.678, 4.647]}}, "run_times": ["HSE06 relaxation and search for lower states of the perfect supercell, in the DFT code (168 atoms): 25 s on one H200.", "HSE06 relaxation and search for lower states, in the DFT code, 3 runs (169 atoms): 25 to 28 s each on one H100.", "HSE06 relaxations and searches for lower states under strain of the perfect supercell, in the DFT code, 4 runs (168 atoms): 36 to 72 s each on one H200.", "HSE06 relaxations and searches for lower states under strain of the perfect supercell, in the DFT code (168 atoms): 38 s on one H100.", "HSE06 relaxations and searches for lower states under strain, in the DFT code, 3 runs (169 atoms): 151 to 153 s each on one H100.", "DD-r²SCAN relaxation and search for lower states of the perfect supercell, in the DFT code (168 atoms): 33 s on one H100.", "DD-r²SCAN relaxation and search for lower states, in the DFT code, 3 runs (169 atoms): 33 to 34 s each on one H100.", "r²SCAN relaxation and search for lower states of the perfect supercell, in the DFT code (168 atoms): 95 s on 8 vCPUs (AMD EPYC).", "r²SCAN relaxation and search for lower states, in the DFT code, 3 runs (169 atoms): 157 to 347 s each on 8 vCPUs (Intel Xeon)."]}